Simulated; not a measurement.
{"material": "F-43m CdS(111)A on P-6m2 InSe(0001)", "family": "junctions of semiconductors and insulators", "design": {"substrate": "InSe P-6m2", "film": "CdS F-43m", "fit": 1}, "method": "One abrupt interface between two stoichiometric slabs in vacuum, at 0 K, with the film strained to the substrate. Indices are on the axes of each space group's standard setting. Each crystal was relaxed beforehand in r²SCAN+rVV10 in VASP. The learned potential PET-MAD ranked its faces and endings, and with D3 chose the arrangement, and but for magnetic metals and some other magnets set the film's thinning and inner displacements and each slab's far face, which DFT holds as they are. r²SCAN+rVV10 in our DFT code (PAW, 480 eV, dipole correction) relaxed up to 6 Å on each side of the interface, and the same atoms of each slab alone, for up to three pairs of endings. The values are those of the pair with the highest work of separation less the cost of its two cuts, which is the potential's less what the bare slabs gain in DFT. Band edges are those of the unstrained bulk crystals in HSE06, plus any spin–orbit shift from r²SCAN in VASP, lined up by the atoms' potentials in each slab's middle, and followed to the interface along any field there.", "check_against_measurements": {"summary": "The valence offsets were compared with published measurements on 103 pairs, whatever face was measured, and the conduction offsets on 40, many of them derived from measured gaps. They were 0.91 and 0.93 eV off (root mean square). Half of the valence offsets were within 0.38 eV, but 19 missed by over 1 eV, and the worst by 3.9 eV. Sorted afterwards, those with a face that is said to be made neutral by a partly filled plane, or with a warning of a field, did no better than predicting no change, and those with a gap of over 6 eV were about 1.2 eV off. The work and the dipole are unchecked. About a fifth of the library was added after this comparison: most of its magnets, ordered alloys and semimetals, every crystal of over 24 atoms, and those with Pr, Nd or a noble gas.", "properties": {"valence offset": {"bar": "missed, with a mean error in a change of 0.92 eV, against a bar of 0.35 and 1.76 for predicting no change", "least_change_taken_as_resolved": "0.95 eV"}, "conduction offset": {"bar": "missed, with a mean error in a change of 0.70 eV, against a bar of 0.35 and 1.42 for predicting no change", "least_change_taken_as_resolved": "0.95 eV"}}}, "known_limit": "Our DFT code often warns that a k-mesh, which is shifted off Γ, lacks the crystal's symmetry. For 107 bulk crystals with that warning, the HSE06 gaps were within 0.1 eV of VASP's. Its effect on the slabs is untested.", "warnings": ["Nothing tests how far the two crystals would react in time, or whether this interface could be grown. Other faces, endings or oxygen contents can give very different values."], "caution": "Some of these results are doubtful; see the notes after them.", "substrate": {"formula": "InSe", "space_group": "P-6m2", "lattice_lengths_A": [4.026, 4.026, 16.891], "face": "(0001)", "cells_in_the_ending": 1, "outer_planes_before_relaxing": "Se, In at 1.3 Å", "on_the_relaxed_bare_face": "each element's outermost atom lies at a depth of 0.0 Å for Se and 1.3 Å for In", "hse06_gap_eV": 1.1, "r2scan_rvv10_gap_without_spin_orbit_coupling_eV": 0.79, "spin_orbit_coupling_included": true, "bare_ionisation_energy_eV": 5.66, "bare_electron_affinity_eV": 4.56}, "film": {"formula": "CdS", "space_group": "F-43m", "lattice_lengths_A": [5.862, 5.862, 5.862], "face": "(111)A", "cells_in_the_ending": 4, "outer_planes_before_relaxing": "Cd₃, S₄ at 0.8 Å", "on_the_relaxed_bare_face": "each element's outermost atom lies at a depth of 0.0 Å for Cd and 0.1 Å for S", "note": "The lattice lengths are the unstrained crystal's, and the bare levels the strained film's.", "hse06_gap_eV": 2.11, "r2scan_rvv10_gap_without_spin_orbit_coupling_eV": 1.5, "spin_orbit_coupling_included": true, "bare_ionisation_energy_eV": 5.8, "bare_electron_affinity_eV": 3.69}, "fit": "4 cells of CdS(111)A on 4 of InSe(0001), with [1-10] along [11-20], in 56.1 Å² and 120 atoms; the film is strained by −2.9% and −2.9% in the plane and +2.7% along its normal", "values": {"valence_offset_eV": 0.24, "conduction_offset_eV": 1.25, "work_of_separation_J_per_m2": 0.37, "shortest_distance_across_A": 3.06, "interface_dipole_eV": 0.38, "alignment": "staggered (type II), with the lower conduction edge in InSe and the higher valence edge in CdS"}, "standard_errors": {"valence_offset_eV": 0.2, "conduction_offset_eV": 0.2, "interface_dipole_eV": 0.2}, "definitions": {"valence_offset_eV": "The film's valence edge less the substrate's.", "conduction_offset_eV": "The film's conduction edge less the substrate's.", "work_of_separation_J_per_m2": "The energy to part the interface into two relaxed slabs, with the film still strained.", "shortest_distance_across_A": "The shortest distance between an atom of the substrate and one of the film.", "interface_dipole_eV": "How far joining raises the film's levels against the substrate's, from where a common vacuum level puts them.", "standard_errors": "Rough allowances for tied endings, a field in a slab, charge in r²SCAN's bands or a semimetal's gap on the k-mesh. They aren't statistical, and leave out the method's own error."}, "search": ["the learned potential PET-MAD, with D3's dispersion, relaxed 32 placings of 2 pairs of endings, and has a work of separation of 0.44 J/m² for this one", "InSe ends, before relaxing and in one cell of its face, in Se, In at 1.3 Å", "CdS(111)A is made neutral by a partly filled outer plane, and ends, before relaxing and in 4 cells of its face, in Cd₃, S₄ at 0.8 Å"], "other_endings": ["in the same DFT with CdS ending in S, Cd₄ at 2.5 Å, which ranks 0.26 J/m² behind: valence offset −0.79 eV, conduction offset +0.22 eV, dipole +0.13 eV and work of separation 0.21 J/m², with a bare ionisation energy of 6.58 eV for CdS and S–Se nearest across (its joined cell's furthest atom, of S, moved 2.47 Å; less sure, for a field in a slab, a rearranged joined cell and a rearranged bare slab)"], "bonding": "shortest distance across 3.06 Å (Cd–Se, the film's atom first); contacts within 1.17 times their covalent radii and 0.7 Å of both atoms' shortest: Cd–Se 5.3 per nm² at 3.06 Å", "structure": {"cell_A": [[8.052, 0.0, 0.0], [-4.026, 6.973, 0.0], [0.0, 0.0, 69.12]], "symbols": "Se In In Se Se In In Se Se In In Se Se In In Se Se In In Se Se In In Se Se In In Se Se In In Se Se In In Se Se In In Se Se In In Se Se In In Se Se In In Se Se In In Se Se In In Se Se In In Se Cd S S S S Cd Cd Cd Cd S S S S Cd Cd Cd Cd S S S S Cd Cd Cd Cd S S S S Cd Cd Cd Cd S S S S Cd Cd Cd Cd S S S S Cd Cd Cd Cd S S S S Cd Cd Cd", "substrate_atoms": 64, "positions_from_the_learned_potential_A": [[0.0, 0.01, 6.64], [0.0, 2.33, 7.92], [0.0, 2.32, 10.71], [0.0, 0.0, 11.97], [2.01, 1.16, 15.09], [0.0, 0.0, 16.36], [0.0, 0.0, 19.15], [2.01, 1.16, 20.42], [0.0, 0.0, 23.54], [0.0, 2.32, 24.81], [0.0, 2.32, 27.6], [0.0, 0.0, 28.86], [2.01, 1.16, 31.99], [0.0, 0.0, 33.25], [0.06, 0.02, 36.05], [2.02, 1.16, 37.4], [-2.01, 3.49, 6.64], [-2.01, 5.82, 7.92], [-2.01, 5.81, 10.71], [-2.01, 3.49, 11.97], [0.0, 4.65, 15.09], [-2.01, 3.49, 16.36], [-2.01, 3.49, 19.15], [0.0, 4.65, 20.42], [-2.01, 3.49, 23.54], [-2.01, 5.81, 24.81], [-2.01, 5.81, 27.6], [-2.01, 3.49, 28.86], [0.0, 4.65, 31.99], [-2.01, 3.49, 33.24], [-2.0, 3.48, 36.03], [0.01, 4.65, 37.28], [4.03, 0.01, 6.64], [4.03, 2.33, 7.92], [4.03, 2.32, 10.71], [4.03, -0.0, 11.97], [6.04, 1.16, 15.09], [4.03, -0.0, 16.36], [4.03, -0.0, 19.15], [6.04, 1.16, 20.42], [4.03, -0.0, 23.54], [4.03, 2.32, 24.81], [4.03, 2.32, 27.6], [4.03, -0.0, 28.86], [6.04, 1.16, 31.99], [4.02, 0.0, 33.25], [3.98, 0.02, 36.05], [6.05, 1.15, 37.28], [2.02, 3.49, 6.64], [2.02, 5.82, 7.92], [2.01, 5.81, 10.71], [2.01, 3.49, 11.97], [4.03, 4.65, 15.09], [2.01, 3.49, 16.36], [2.01, 3.49, 19.15], [4.03, 4.65, 20.42], [2.01, 3.49, 23.54], [2.01, 5.81, 24.81], [2.01, 5.81, 27.6], [2.01, 3.49, 28.86], [4.03, 4.65, 31.99], [2.01, 3.48, 33.25], [2.02, 3.42, 36.05], [4.03, 4.65, 37.28], [-1.97, 5.78, 62.48], [2.06, 3.5, 61.6], [-1.95, 3.53, 61.42], [-3.92, 6.93, 61.43], [-0.04, 6.94, 61.45], [2.03, 1.35, 60.41], [6.07, 1.13, 60.66], [3.94, 4.53, 60.4], [0.22, 4.59, 60.4], [2.07, 1.16, 57.91], [6.09, 1.16, 58.07], [4.08, 4.64, 57.91], [0.05, 4.64, 57.91], [-1.96, 5.81, 57.02], [2.06, 5.81, 57.02], [4.08, 2.32, 57.02], [0.05, 2.32, 57.02], [-1.96, 5.81, 54.49], [2.06, 5.81, 54.49], [4.08, 2.32, 54.49], [0.05, 2.32, 54.49], [-1.96, 3.48, 53.54], [2.06, 3.48, 53.54], [0.05, 6.97, 53.54], [-3.98, 6.97, 53.54], [-1.96, 3.48, 51.01], [2.06, 3.48, 51.01], [0.05, 6.97, 51.01], [-3.98, 6.97, 51.01], [6.09, 1.16, 50.06], [2.06, 1.16, 50.06], [0.05, 4.64, 50.06], [4.08, 4.64, 50.06], [6.09, 1.16, 47.54], [2.06, 1.16, 47.54], [0.05, 4.64, 47.54], [4.08, 4.64, 47.54], [2.06, 5.81, 46.59], [-1.96, 5.81, 46.59], [0.05, 2.32, 46.59], [4.08, 2.32, 46.59], [2.05, 5.8, 44.04], [-1.98, 5.82, 44.09], [0.05, 2.32, 44.09], [4.05, 2.31, 44.09], [2.05, 3.46, 43.07], [-1.98, 3.48, 43.19], [0.06, 0.01, 43.07], [4.04, 0.0, 43.08], [2.04, 3.21, 40.57], [-1.99, 3.49, 40.66], [0.26, 0.15, 40.57], [3.8, 0.14, 40.58], [6.06, 1.0, 40.27], [3.91, 4.74, 40.27], [0.17, 4.73, 40.27]], "relaxed_positions_A": [[0.0, 0.01, 6.64], [0.0, 2.33, 7.92], [0.0, 2.32, 10.71], [0.0, 0.0, 11.97], [2.01, 1.16, 15.09], [0.0, 0.0, 16.36], [0.0, 0.0, 19.15], [2.01, 1.16, 20.42], [0.0, 0.0, 23.54], [0.0, 2.32, 24.81], [0.0, 2.32, 27.6], [0.0, 0.0, 28.86], [2.01, 1.16, 31.99], [0.0, 0.0, 33.25], [0.05, 0.03, 36.04], [2.02, 1.16, 37.4], [-2.01, 3.49, 6.64], [-2.01, 5.82, 7.92], [-2.01, 5.81, 10.71], [-2.01, 3.49, 11.97], [0.0, 4.65, 15.09], [-2.01, 3.49, 16.36], [-2.01, 3.49, 19.15], [0.0, 4.65, 20.42], [-2.01, 3.49, 23.54], [-2.01, 5.81, 24.81], [-2.01, 5.81, 27.6], [-2.01, 3.49, 28.86], [0.0, 4.65, 31.99], [-2.01, 3.49, 33.24], [-2.01, 3.49, 36.03], [0.01, 4.65, 37.27], [4.03, 0.01, 6.64], [4.03, 2.33, 7.92], [4.03, 2.32, 10.71], [4.03, 0.0, 11.97], [6.04, 1.16, 15.09], [4.03, 0.0, 16.36], [4.03, 0.0, 19.15], [6.04, 1.16, 20.42], [4.03, 0.0, 23.54], [4.03, 2.32, 24.81], [4.03, 2.32, 27.6], [4.03, 0.0, 28.86], [6.04, 1.16, 31.99], [4.02, 0.0, 33.26], [3.98, 0.03, 36.04], [6.04, 1.15, 37.27], [2.02, 3.49, 6.64], [2.02, 5.82, 7.92], [2.01, 5.81, 10.71], [2.01, 3.49, 11.97], [4.03, 4.65, 15.09], [2.01, 3.49, 16.36], [2.01, 3.49, 19.15], [4.03, 4.65, 20.42], [2.01, 3.49, 23.54], [2.01, 5.81, 24.81], [2.01, 5.81, 27.6], [2.01, 3.49, 28.86], [4.03, 4.65, 31.99], [2.01, 3.48, 33.26], [2.02, 3.43, 36.04], [4.03, 4.65, 37.26], [-1.98, 5.78, 62.45], [2.05, 3.5, 61.58], [-1.96, 3.53, 61.4], [-3.92, 6.93, 61.41], [-0.05, 6.94, 61.43], [2.02, 1.35, 60.39], [6.07, 1.13, 60.64], [3.93, 4.53, 60.38], [0.21, 4.59, 60.38], [2.06, 1.16, 57.89], [6.08, 1.16, 58.05], [4.07, 4.64, 57.89], [0.04, 4.64, 57.89], [-1.97, 5.81, 56.99], [2.06, 5.81, 56.99], [4.07, 2.32, 56.99], [0.04, 2.32, 56.99], [-1.97, 5.81, 54.47], [2.06, 5.81, 54.47], [4.07, 2.32, 54.47], [0.04, 2.32, 54.47], [-1.97, 3.48, 53.52], [2.06, 3.48, 53.52], [0.04, 6.97, 53.52], [-3.98, 6.97, 53.52], [-1.97, 3.48, 50.99], [2.06, 3.48, 50.99], [0.04, 6.97, 50.99], [-3.98, 6.97, 50.99], [6.08, 1.16, 50.04], [2.06, 1.16, 50.04], [0.04, 4.64, 50.04], [4.07, 4.64, 50.04], [6.08, 1.16, 47.52], [2.06, 1.16, 47.52], [0.04, 4.64, 47.52], [4.07, 4.64, 47.52], [2.06, 5.81, 46.56], [-1.97, 5.81, 46.56], [0.04, 2.32, 46.56], [4.07, 2.32, 46.56], [2.04, 5.81, 44.0], [-1.98, 5.82, 44.06], [0.04, 2.32, 44.06], [4.05, 2.32, 44.06], [2.05, 3.46, 43.06], [-1.98, 3.48, 43.17], [0.06, 0.01, 43.06], [4.03, 0.01, 43.06], [2.05, 3.2, 40.53], [-1.98, 3.48, 40.62], [0.28, 0.14, 40.53], [3.78, 0.16, 40.53], [6.06, 0.99, 40.32], [3.92, 4.73, 40.32], [0.18, 4.74, 40.32]], "largest_force_eV_per_A": 0.015}, "notes_on_the_results": {"warnings": ["The slab of CdS carries a field, by which its levels are put 0.32 eV lower at the interface than in its middle. The values are less sure for that.", "CdS's bare levels, and so the dipole, are those of its partly filled plane, and may be far from a real surface's. So may the line-up, where the crystals hardly bond.", "In r²SCAN's narrower gaps the two crystals' bands overlap, so charge that passes between them may make the offsets too small."]}, "run_times": ["structure search with the learned potential PET-MAD and D3 (120 atoms): 212 s on 16 vCPUs (AMD EPYC).", "r²SCAN+rVV10 potentials and edges of a bulk crystal in our DFT code, 2 runs (2 to 8 atoms): 7 to 13 s each on 16 vCPUs (AMD EPYC, Intel Xeon).", "HSE06 band edges of a bulk crystal in our DFT code, 2 runs (2 to 8 atoms): 7 to 10 s each on 16 vCPUs (AMD EPYC, Intel Xeon).", "r²SCAN+rVV10 relaxation of a slab in our DFT code, 5 runs (56 to 120 atoms): 28 to 359 s each on 16 vCPUs (AMD EPYC, Intel Xeon).", "r²SCAN+rVV10 single point of a slab in our DFT code, 5 runs (56 to 120 atoms): 70 to 475 s each on 16 vCPUs (AMD EPYC)."]}